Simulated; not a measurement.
{"material": "Pa-3 SrN₂O₆(111) on P6₃/mmc WS₂(0001)", "family": "junctions of semiconductors and insulators", "design": {"substrate": "WS2", "film": "SrN2O6", "fit": 1}, "method": "One abrupt interface between two stoichiometric slabs in vacuum, at 0 K, with the film strained to the substrate. Indices are on the axes of each space group's standard setting. Each crystal was relaxed beforehand in r²SCAN+rVV10 in VASP. The learned potential PET-MAD ranked its faces and endings, and with D3 chose the arrangement, and but for magnetic metals and some other magnets set the film's thinning and inner displacements and each slab's far face, which DFT holds as they are. r²SCAN+rVV10 in our DFT code (PAW, 480 eV, dipole correction) relaxed up to 6 Å on each side of the interface, and the same atoms of each slab alone, for up to three pairs of endings. The values are those of the pair with the highest work of separation less the cost of its two cuts, which is the potential's less what the bare slabs gain in DFT. Band edges are those of the unstrained bulk crystals in HSE06, plus any spin–orbit shift from r²SCAN in VASP, lined up by the atoms' potentials in each slab's middle, and followed to the interface along any field there.", "check_against_measurements": {"summary": "The valence offsets were compared with published measurements on 103 pairs, whatever face was measured, and the conduction offsets on 40, many of them derived from measured gaps. They were 0.91 and 0.93 eV off (root mean square). Half of the valence offsets were within 0.38 eV, but 19 missed by over 1 eV, and the worst by 3.9 eV. Sorted afterwards, those with a face that is said to be made neutral by a partly filled plane, or with a warning of a field, did no better than predicting no change, and those with a gap of over 6 eV were about 1.2 eV off. The work and the dipole are unchecked. About a fifth of the library was added after this comparison: most of its magnets, ordered alloys and semimetals, every crystal of over 24 atoms, and those with Pr, Nd or a noble gas.", "properties": {"valence offset": {"bar": "missed, with a mean error in a change of 0.92 eV, against a bar of 0.35 and 1.76 for predicting no change", "least_change_taken_as_resolved": "0.95 eV"}, "conduction offset": {"bar": "missed, with a mean error in a change of 0.70 eV, against a bar of 0.35 and 1.42 for predicting no change", "least_change_taken_as_resolved": "0.95 eV"}}}, "warnings": ["Only those faces of SrN₂O₆ that have small cells were tried, so it may have one of lower energy.", "Nothing tests how far the two crystals would react in time, or whether this interface could be grown. Other faces, endings or oxygen contents can give very different values."], "caution": "Some of these results are doubtful; see the notes after them.", "substrate": {"formula": "WS2", "space_group": "P6_3/mmc", "lattice_lengths_A": [3.167, 3.167, 12.419], "face": "(0001)", "cells_in_the_ending": 1, "outer_planes_before_relaxing": "S, W at 1.6 Å", "on_the_relaxed_bare_face": "each element's outermost atom lies at a depth of 0.0 Å for S and 1.6 Å for W", "hse06_gap_eV": 1.5, "r2scan_rvv10_gap_without_spin_orbit_coupling_eV": 1.11, "spin_orbit_coupling_included": true, "bare_ionisation_energy_eV": 5.45, "bare_electron_affinity_eV": 3.95}, "film": {"formula": "SrN2O6", "space_group": "Pa-3", "lattice_lengths_A": [7.684, 7.684, 7.684], "face": "(111)", "cells_in_the_ending": 1, "outer_planes_before_relaxing": "O₆, N₃ at 0.6 Å, NO₆ at 1.9 Å, Sr₄NO₃ at 2.2 Å", "on_the_relaxed_bare_face": "each element's outermost atom lies at a depth of 0.0 Å for O, 0.6 Å for N and 1.9 Å for Sr", "note": "The lattice lengths are the unstrained crystal's, and the bare levels the strained film's.", "hse06_gap_eV": 5.78, "r2scan_rvv10_gap_without_spin_orbit_coupling_eV": 4.31, "spin_orbit_coupling_included": true, "bare_ionisation_energy_eV": 9.81, "bare_electron_affinity_eV": 4.03}, "fit": "1 cell of SrN₂O₆(111) on 12 of WS₂(0001), with [1-10] along [1-100], in 104.3 Å² and 324 atoms; the film is strained by +1.0% and +1.0% in the plane and +0.1% along its normal", "values": {"valence_offset_eV": -4.35, "conduction_offset_eV": -0.07, "work_of_separation_J_per_m2": 0.2, "shortest_distance_across_A": 3.02, "interface_dipole_eV": 0.01, "alignment": "between types I and II, as the two conduction edges are nearly level"}, "standard_errors": {}, "definitions": {"valence_offset_eV": "The film's valence edge less the substrate's.", "conduction_offset_eV": "The film's conduction edge less the substrate's.", "work_of_separation_J_per_m2": "The energy to part the interface into two relaxed slabs, with the film still strained.", "shortest_distance_across_A": "The shortest distance between an atom of the substrate and one of the film.", "interface_dipole_eV": "How far joining raises the film's levels against the substrate's, from where a common vacuum level puts them."}, "search": ["the learned potential PET-MAD, with D3's dispersion, relaxed 32 placings, and has a work of separation of 0.26 J/m² for this one", "WS₂ ends, before relaxing and in one cell of its face, in S, W at 1.6 Å", "SrN₂O₆ ends, before relaxing and in one cell of its face, in O₆, N₃ at 0.6 Å, NO₆ at 1.9 Å, Sr₄NO₃ at 2.2 Å"], "other_endings": [], "bonding": "shortest distance across 3.02 Å (O–S, the film's atom first); contacts within 1.17 times their covalent radii and 0.7 Å of both atoms' shortest: none", "structure": {"cell_A": [[0.0, 10.972, 0.0], [-9.502, -5.486, 0.0], [0.0, 0.0, 60.48]], "symbols": "S W S S W S S W S S W S S W S S W S S W S S W S S W S S W S S W S S W S S W S S W S S W S S W S S W S S W S S W S S W S S W S S W S S W S S W S S W S S W S S W S S W S S W S S W S S W S S W S S W S S W S S W S S W S S W S S W S S W S S W S S W S S W S S W S S W S S W S S W S S W S S W S O O O O O O N N N O O O N O O O Sr Sr Sr Sr O O O N O O O N N N O O O O O O O O O O O O N N N O O O N O O O Sr Sr Sr Sr O O O N O O O N N N O O O O O O O O O O O O N N N O O O N O O O Sr Sr Sr Sr O O O N O O O N N N O O O O O O O O O O O O N N N O O O N O O O Sr Sr Sr Sr O O O N O O O N N N O O O O O O O O O O O O N N N O O O N O O O Sr Sr Sr Sr O O O N O O O N N N O O O O O O", "substrate_atoms": 144, "positions_from_the_learned_potential_A": [[-6.33, -1.83, 7.19], [-7.92, -0.92, 8.75], [-6.33, -1.83, 10.31], [-7.92, -0.91, 13.36], [-6.33, -1.83, 14.92], [-7.92, -0.91, 16.49], [-6.33, -1.83, 19.57], [-7.92, -0.91, 21.13], [-6.33, -1.83, 22.7], [-9.49, 0.01, 25.7], [-7.91, -0.91, 27.26], [-9.49, 0.0, 28.82], [-3.17, 9.14, 7.19], [-4.75, -0.92, 8.75], [-3.17, 9.14, 10.31], [-4.75, -0.91, 13.36], [-3.17, -1.83, 14.92], [-4.75, -0.91, 16.49], [-3.17, -1.83, 19.57], [-4.75, -0.91, 21.13], [-3.17, -1.83, 22.7], [-6.32, 0.0, 25.7], [-4.74, -0.91, 27.25], [-6.32, 0.01, 28.8], [-4.75, 0.91, 7.19], [-6.34, 1.83, 8.75], [-4.75, 0.91, 10.31], [-6.33, 1.83, 13.36], [-4.75, 0.91, 14.92], [-6.33, 1.83, 16.49], [-4.75, 0.91, 19.57], [-6.33, 1.83, 21.13], [-4.75, 0.91, 22.7], [-7.91, 2.74, 25.7], [-6.32, 1.84, 27.26], [-7.9, 2.74, 28.82], [-6.33, 3.66, 7.19], [-7.92, 4.57, 8.75], [-6.33, 3.66, 10.31], [-7.92, 4.57, 13.36], [-6.33, 3.66, 14.92], [-7.92, 4.57, 16.49], [-6.33, 3.66, 19.57], [-7.92, 4.57, 21.13], [-6.33, 3.66, 22.7], [-9.49, 5.49, 25.7], [-7.91, 4.57, 27.26], [-9.49, 5.49, 28.83], [-1.58, 0.91, 7.19], [-3.17, 1.83, 8.75], [-1.58, 0.91, 10.31], [-3.17, 1.83, 13.36], [-1.58, 0.91, 14.92], [-3.17, 1.83, 16.49], [-1.58, 0.91, 19.57], [-3.17, 1.83, 21.13], [-1.58, 0.91, 22.7], [-4.73, 2.74, 25.7], [-3.15, 1.84, 27.27], [-4.74, 2.75, 28.82], [-3.17, 3.66, 7.19], [-4.75, 4.57, 8.75], [-3.17, 3.66, 10.31], [-4.75, 4.57, 13.36], [-3.17, 3.66, 14.92], [-4.75, 4.57, 16.49], [-3.17, 3.66, 19.57], [-4.75, 4.57, 21.13], [-3.17, 3.66, 22.7], [-6.32, 5.49, 25.7], [-4.74, 4.57, 27.26], [-6.32, 5.48, 28.82], [-4.75, 6.4, 7.19], [-6.34, 7.31, 8.75], [-4.75, 6.4, 10.31], [-6.33, 7.31, 13.36], [-4.75, 6.4, 14.92], [-6.33, 7.31, 16.49], [-4.75, 6.4, 19.57], [-6.33, 7.31, 21.13], [-4.75, 6.4, 22.7], [-7.9, -2.74, 25.7], [-6.32, 7.32, 27.27], [-7.9, -2.73, 28.82], [-7.92, 6.4, 7.19], [-0.0, 1.83, 8.75], [-7.92, 6.4, 10.31], [-0.0, 1.83, 13.36], [-7.92, -4.57, 14.92], [-0.0, 1.83, 16.49], [-7.92, -4.57, 19.57], [-0.0, 1.83, 21.13], [-7.92, -4.57, 22.7], [-1.57, 2.75, 25.7], [-9.49, -3.65, 27.26], [-1.56, 2.75, 28.82], [-9.5, -1.83, 7.19], [-1.58, 4.57, 8.75], [-9.5, -1.83, 10.31], [-1.58, 4.57, 13.36], [-0.0, 3.66, 14.92], [-1.58, 4.57, 16.49], [-0.0, 3.66, 19.57], [-1.58, 4.57, 21.13], [-0.0, 3.66, 22.7], [-3.16, 5.49, 25.7], [-1.57, 4.58, 27.26], [-3.16, 5.49, 28.83], [-1.58, 6.4, 7.19], [-3.17, 7.31, 8.75], [-1.58, 6.4, 10.31], [-3.17, 7.31, 13.36], [-1.58, 6.4, 14.92], [-3.17, 7.31, 16.49], [-1.58, 6.4, 19.57], [-3.17, 7.31, 21.13], [-1.58, 6.4, 22.7], [-4.75, 8.23, 25.7], [-3.16, 7.32, 27.26], [-4.74, -2.73, 28.82], [-7.92, 0.91, 7.19], [-0.0, 7.31, 8.75], [-7.92, 0.91, 10.31], [-0.0, 7.31, 13.36], [-7.92, 0.91, 14.92], [-0.0, 7.31, 16.49], [-7.92, 0.91, 19.57], [-0.0, 7.31, 21.13], [-7.92, 0.91, 22.7], [-1.57, 8.23, 25.7], [-9.49, 1.84, 27.27], [-1.58, 8.24, 28.82], [-9.5, 3.66, 7.19], [-1.58, 10.06, 8.75], [-9.5, 3.66, 10.31], [-1.58, 10.06, 13.36], [-0.0, 9.14, 14.92], [-1.58, 10.06, 16.49], [-0.0, 9.14, 19.57], [-1.58, 10.06, 21.13], [-0.0, 9.14, 22.7], [-3.16, 0.01, 25.7], [-1.57, -0.91, 27.26], [-3.16, 0.0, 28.82], [-9.12, -1.89, 53.2], [-3.2, -1.45, 53.21], [-6.55, 3.46, 53.21], [-3.25, 7.35, 53.29], [-4.64, 4.5, 53.29], [-1.47, 4.73, 53.29], [-3.2, 8.4, 52.66], [-5.58, 4.02, 52.65], [-0.59, 4.16, 52.65], [-5.56, 4.08, 51.37], [-0.66, 4.14, 51.38], [-3.15, 8.35, 51.38], [-6.3, 0.03, 51.45], [-5.8, -1.12, 51.44], [-5.54, 1.03, 51.44], [-7.54, 0.19, 51.45], [-3.12, 5.52, 51.35], [-7.95, -2.66, 51.07], [-3.13, -0.05, 51.06], [-7.8, 2.82, 51.07], [-0.65, 1.08, 51.39], [-0.52, 9.88, 51.38], [-8.21, 5.6, 51.39], [-9.46, -5.45, 51.4], [-0.64, 6.97, 50.91], [-5.63, 6.94, 50.91], [-3.1, 2.65, 50.92], [-2.71, 2.74, 49.73], [-0.91, 7.26, 49.72], [-5.74, 6.56, 49.73], [-2.59, 3.85, 49.18], [-1.93, 6.81, 49.17], [-4.83, 5.91, 49.18], [-6.79, 6.83, 49.08], [-2.43, 1.69, 49.08], [-0.14, 8.02, 49.08], [-2.65, -1.33, 48.84], [-6.92, 3.87, 48.85], [-9.31, -2.44, 48.84], [-6.81, 1.71, 48.79], [-7.49, -1.25, 48.78], [-4.58, -0.36, 48.78], [-6.67, 2.82, 48.22], [-8.52, -1.68, 48.22], [-3.68, -1.03, 48.22], [-8.77, -1.38, 47.04], [-3.82, -1.4, 47.04], [-6.26, 2.87, 47.04], [-9.45, 5.51, 46.85], [-8.77, 4.45, 46.84], [-8.88, -4.34, 46.84], [-1.21, -0.03, 46.84], [-6.29, 0.03, 46.72], [-1.54, 8.26, 46.72], [-6.29, 5.52, 46.72], [-1.54, 2.77, 46.72], [-3.8, 6.57, 46.57], [-3.69, 4.39, 46.58], [-1.86, 5.58, 46.58], [-3.12, 5.51, 46.57], [-3.81, 1.44, 46.4], [-8.74, 1.47, 46.4], [-6.31, -2.82, 46.4], [-5.91, -2.73, 45.2], [-4.09, 1.74, 45.21], [-8.87, 1.08, 45.2], [-5.81, -1.6, 44.66], [-5.11, 1.25, 44.65], [-7.93, 0.44, 44.65], [-0.42, 6.81, 44.56], [-5.6, 7.21, 44.56], [-3.35, 2.53, 44.56], [-5.82, 4.23, 44.43], [-0.64, 3.82, 44.43], [-2.9, 8.51, 44.43], [-0.42, 1.66, 44.34], [-1.13, 9.78, 44.34], [-7.81, 5.11, 44.34], [-0.32, 2.79, 43.79], [-2.16, 9.3, 43.79], [-6.87, 4.47, 43.79], [-2.43, -1.38, 42.6], [-6.99, 4.08, 42.59], [-9.43, -2.61, 42.6], [-3.12, 5.51, 42.41], [-2.44, 4.45, 42.4], [-2.54, 6.63, 42.4], [-4.38, 5.45, 42.4], [-9.46, -5.46, 42.28], [-4.71, 2.77, 42.27], [-9.45, 0.03, 42.28], [-4.7, 8.26, 42.28], [-6.97, 1.08, 42.13], [-6.86, -1.09, 42.13], [-5.03, 0.1, 42.13], [-6.29, 0.03, 42.13], [-6.98, 6.92, 41.95], [-2.41, 1.47, 41.95], [-9.47, 2.67, 41.96], [-9.08, 2.76, 40.76], [-7.25, -3.75, 40.76], [-2.53, 1.08, 40.76], [-8.98, 3.89, 40.21], [-8.28, -4.24, 40.21], [-1.6, 0.44, 40.21], [-3.59, 1.33, 40.12], [-8.77, 1.72, 40.12], [-6.51, -2.96, 40.12], [-8.98, -1.26, 39.99], [-3.8, -1.66, 39.99], [-6.07, 3.03, 39.99], [-3.59, 7.15, 39.9], [-4.3, 4.3, 39.9], [-1.47, 5.11, 39.89], [-3.49, 8.27, 39.35], [-5.32, 3.81, 39.35], [-0.54, 4.47, 39.35], [-5.6, 4.11, 38.16], [-0.66, 4.08, 38.15], [-3.1, 8.36, 38.16], [-6.29, 0.03, 37.96], [-5.6, -1.03, 37.96], [-5.71, 1.15, 37.96], [-7.55, -0.03, 37.96], [-3.12, 5.52, 37.83], [-7.87, -2.71, 37.83], [-3.12, 0.03, 37.83], [-7.87, 2.77, 37.83], [-0.64, 1.08, 37.69], [-0.52, 9.88, 37.69], [-8.2, 5.58, 37.69], [-9.45, 5.51, 37.69], [-0.64, 6.92, 37.51], [-5.58, 6.96, 37.51], [-3.14, 2.67, 37.51], [-2.75, 2.72, 36.33], [-0.89, 7.23, 36.33], [-5.73, 6.59, 36.33], [-2.62, 3.83, 35.75], [-1.92, 6.79, 35.76], [-4.83, 5.92, 35.75], [-6.77, 6.89, 35.71], [-2.5, 1.66, 35.71], [-0.11, 7.99, 35.71], [-2.59, -1.28, 35.44], [-7.01, 3.89, 35.44], [-9.29, -2.56, 35.43], [-6.8, 1.74, 35.4], [-7.55, -1.27, 35.4], [-4.57, -0.4, 35.41], [-6.72, 2.84, 34.82], [-8.54, -1.76, 34.82], [-3.65, -1.02, 34.83], [-8.79, -1.46, 33.63], [-3.79, -1.39, 33.64], [-6.34, 2.9, 33.63], [-9.47, -5.46, 33.01], [-8.76, 4.48, 33.02], [-8.93, -4.33, 33.0], [-1.22, -0.07, 33.02], [-6.31, 0.02, 33.39], [-1.49, 8.21, 33.5], [-6.3, 5.59, 33.5], [-1.62, 2.72, 33.49], [-3.61, 6.66, 32.98], [-3.9, 4.52, 32.99], [-1.9, 5.34, 32.98], [-3.14, 5.51, 32.98], [-3.89, 1.47, 33.26], [-8.77, 1.39, 33.26], [-6.26, -2.8, 33.26], [-6.26, -2.8, 32.0], [-3.89, 1.47, 32.0], [-8.78, 1.39, 32.0], [-6.25, -1.72, 31.39], [-4.83, 0.94, 31.4], [-7.85, 0.84, 31.39], [-0.22, 7.43, 31.4], [-6.26, 7.07, 31.4], [-2.94, 2.01, 31.39]], "relaxed_positions_A": [[-6.33, -1.83, 7.19], [-7.92, -0.92, 8.75], [-6.33, -1.83, 10.31], [-7.92, -0.91, 13.36], [-6.33, -1.83, 14.92], [-7.92, -0.91, 16.49], [-6.33, -1.83, 19.57], [-7.92, -0.91, 21.13], [-6.33, -1.83, 22.7], [-9.5, 0.01, 25.83], [-7.92, -0.91, 27.39], [-9.51, 0.0, 28.96], [-3.17, 9.14, 7.19], [-4.75, -0.92, 8.75], [-3.17, 9.14, 10.31], [-4.75, -0.91, 13.36], [-3.17, -1.83, 14.92], [-4.75, -0.91, 16.49], [-3.17, -1.83, 19.57], [-4.75, -0.91, 21.13], [-3.17, -1.83, 22.7], [-6.33, 0.01, 25.83], [-4.75, -0.91, 27.39], [-6.33, 0.01, 28.94], [-4.75, 0.91, 7.19], [-6.34, 1.83, 8.75], [-4.75, 0.91, 10.31], [-6.33, 1.83, 13.36], [-4.75, 0.91, 14.92], [-6.33, 1.83, 16.49], [-4.75, 0.91, 19.57], [-6.33, 1.83, 21.13], [-4.75, 0.91, 22.7], [-7.92, 2.75, 25.83], [-6.33, 1.84, 27.39], [-7.91, 2.76, 28.96], [-6.33, 3.66, 7.19], [-7.92, 4.57, 8.75], [-6.33, 3.66, 10.31], [-7.92, 4.57, 13.36], [-6.33, 3.66, 14.92], [-7.92, 4.57, 16.49], [-6.33, 3.66, 19.57], [-7.92, 4.57, 21.13], [-6.33, 3.66, 22.7], [-9.5, 5.5, 25.83], [-7.92, 4.58, 27.39], [-9.5, 5.5, 28.96], [-1.58, 0.91, 7.19], [-3.17, 1.83, 8.75], [-1.58, 0.91, 10.31], [-3.17, 1.83, 13.36], [-1.58, 0.91, 14.92], [-3.17, 1.83, 16.49], [-1.58, 0.91, 19.57], [-3.17, 1.83, 21.13], [-1.58, 0.91, 22.7], [-4.75, 2.75, 25.83], [-3.17, 1.84, 27.4], [-4.76, 2.76, 28.96], [-3.17, 3.66, 7.19], [-4.75, 4.57, 8.75], [-3.17, 3.66, 10.31], [-4.75, 4.57, 13.36], [-3.17, 3.66, 14.92], [-4.75, 4.57, 16.49], [-3.17, 3.66, 19.57], [-4.75, 4.57, 21.13], [-3.17, 3.66, 22.7], [-6.34, 5.5, 25.83], [-4.75, 4.58, 27.39], [-6.33, 5.48, 28.95], [-4.75, 6.4, 7.19], [-6.34, 7.31, 8.75], [-4.75, 6.4, 10.31], [-6.33, 7.31, 13.36], [-4.75, 6.4, 14.92], [-6.33, 7.31, 16.49], [-4.75, 6.4, 19.57], [-6.33, 7.31, 21.13], [-4.75, 6.4, 22.7], [-7.91, -2.74, 25.83], [-6.33, 7.32, 27.4], [-7.92, -2.73, 28.96], [-7.92, 6.4, 7.19], [-0.0, 1.83, 8.75], [-7.92, 6.4, 10.31], [0.0, 1.83, 13.36], [-7.92, -4.57, 14.92], [0.0, 1.83, 16.49], [-7.92, -4.57, 19.57], [0.0, 1.83, 21.13], [-7.92, -4.57, 22.7], [-1.59, 2.75, 25.83], [-9.5, -3.65, 27.39], [-1.57, 2.76, 28.95], [-9.5, -1.83, 7.19], [-1.58, 4.57, 8.75], [-9.5, -1.83, 10.31], [-1.58, 4.57, 13.36], [0.0, 3.66, 14.92], [-1.58, 4.57, 16.49], [0.0, 3.66, 19.57], [-1.58, 4.57, 21.13], [0.0, 3.66, 22.7], [-3.17, 5.5, 25.83], [-1.58, 4.58, 27.39], [-3.17, 5.5, 28.96], [-1.58, 6.4, 7.19], [-3.17, 7.31, 8.75], [-1.58, 6.4, 10.31], [-3.17, 7.31, 13.36], [-1.58, 6.4, 14.92], [-3.17, 7.31, 16.49], [-1.58, 6.4, 19.57], [-3.17, 7.31, 21.13], [-1.58, 6.4, 22.7], [-4.76, 8.24, 25.83], [-3.17, 7.32, 27.39], [-4.74, -2.73, 28.95], [-7.92, 0.91, 7.19], [-0.0, 7.31, 8.75], [-7.92, 0.91, 10.31], [0.0, 7.31, 13.36], [-7.92, 0.91, 14.92], [0.0, 7.31, 16.49], [-7.92, 0.91, 19.57], [0.0, 7.31, 21.13], [-7.92, 0.91, 22.7], [-1.58, 8.24, 25.83], [-9.5, 1.84, 27.4], [-1.59, 8.24, 28.95], [-9.5, 3.66, 7.19], [-1.58, 10.06, 8.75], [-9.5, 3.66, 10.31], [-1.58, 10.06, 13.36], [0.0, 9.14, 14.92], [-1.58, 10.06, 16.49], [0.0, 9.14, 19.57], [-1.58, 10.06, 21.13], [0.0, 9.14, 22.7], [-3.17, 0.01, 25.83], [-1.58, -0.9, 27.39], [-3.17, 0.0, 28.96], [-9.14, -1.91, 53.27], [-3.22, -1.46, 53.28], [-6.57, 3.45, 53.28], [-3.27, 7.34, 53.36], [-4.66, 4.49, 53.36], [-1.49, 4.71, 53.36], [-3.22, 8.39, 52.73], [-5.6, 4.0, 52.72], [-0.6, 4.15, 52.72], [-5.58, 4.07, 51.44], [-0.68, 4.12, 51.45], [-3.17, 8.34, 51.45], [-6.32, 0.02, 51.52], [-5.82, -1.13, 51.51], [-5.56, 1.02, 51.51], [-7.56, 0.18, 51.52], [-3.14, 5.51, 51.42], [-7.97, -2.68, 51.14], [-3.15, -0.06, 51.13], [-7.82, 2.8, 51.14], [-0.67, 1.07, 51.46], [-0.54, 9.87, 51.45], [-8.23, 5.59, 51.46], [-9.48, -5.47, 51.47], [-0.66, 6.96, 50.98], [-5.65, 6.93, 50.98], [-3.12, 2.63, 50.99], [-2.73, 2.72, 49.8], [-0.93, 7.25, 49.79], [-5.76, 6.55, 49.8], [-2.61, 3.84, 49.25], [-1.95, 6.79, 49.24], [-4.85, 5.9, 49.25], [-6.81, 6.82, 49.15], [-2.45, 1.68, 49.15], [-0.16, 8.01, 49.15], [-2.66, -1.34, 48.91], [-6.94, 3.85, 48.92], [-9.32, -2.45, 48.91], [-6.83, 1.7, 48.86], [-7.51, -1.26, 48.85], [-4.6, -0.37, 48.85], [-6.69, 2.8, 48.29], [-8.54, -1.7, 48.29], [-3.7, -1.04, 48.29], [-8.78, -1.39, 47.11], [-3.84, -1.42, 47.11], [-6.28, 2.86, 47.11], [-9.47, 5.5, 46.92], [-8.79, 4.44, 46.91], [-8.9, -4.35, 46.91], [-1.23, -0.04, 46.91], [-6.31, 0.02, 46.79], [-1.56, 8.25, 46.79], [-6.31, 5.5, 46.79], [-1.55, 2.76, 46.79], [-3.82, 6.56, 46.64], [-3.71, 4.38, 46.65], [-1.88, 5.57, 46.65], [-3.14, 5.5, 46.64], [-3.83, 1.42, 46.47], [-8.76, 1.46, 46.47], [-6.33, -2.83, 46.47], [-5.93, -2.74, 45.27], [-4.11, 1.73, 45.28], [-8.89, 1.07, 45.27], [-5.83, -1.61, 44.73], [-5.13, 1.24, 44.72], [-7.95, 0.42, 44.72], [-0.44, 6.8, 44.63], [-5.62, 7.19, 44.63], [-3.37, 2.52, 44.63], [-5.84, 4.21, 44.5], [-0.66, 3.81, 44.5], [-2.92, 8.5, 44.5], [-0.44, 1.65, 44.41], [-1.15, 9.77, 44.41], [-7.83, 5.1, 44.41], [-0.34, 2.78, 43.86], [-2.18, 9.29, 43.86], [-6.89, 4.45, 43.86], [-2.45, -1.39, 42.67], [-7.01, 4.07, 42.66], [-9.45, -2.62, 42.67], [-3.14, 5.5, 42.48], [-2.46, 4.44, 42.47], [-2.56, 6.62, 42.47], [-4.4, 5.44, 42.47], [-9.48, -5.47, 42.35], [-4.73, 2.76, 42.34], [-9.47, 0.02, 42.35], [-4.72, 8.24, 42.35], [-6.99, 1.07, 42.2], [-6.88, -1.11, 42.2], [-5.05, 0.08, 42.2], [-6.3, 0.01, 42.2], [-7.0, 6.91, 42.02], [-2.43, 1.46, 42.02], [-9.49, 2.66, 42.03], [-9.1, 2.75, 40.83], [-7.27, -3.76, 40.83], [-2.55, 1.07, 40.83], [-9.0, 3.88, 40.28], [-8.3, -4.25, 40.28], [-1.62, 0.42, 40.28], [-3.6, 1.32, 40.19], [-8.79, 1.71, 40.19], [-6.53, -2.97, 40.19], [-9.0, -1.27, 40.06], [-3.82, -1.67, 40.06], [-6.09, 3.01, 40.06], [-3.61, 7.13, 39.97], [-4.32, 4.28, 39.97], [-1.49, 5.1, 39.96], [-3.51, 8.26, 39.42], [-5.34, 3.8, 39.42], [-0.56, 4.45, 39.42], [-5.62, 4.1, 38.23], [-0.68, 4.07, 38.22], [-3.12, 8.35, 38.23], [-6.31, 0.01, 38.03], [-5.62, -1.04, 38.03], [-5.73, 1.14, 38.03], [-7.56, -0.04, 38.03], [-3.14, 5.5, 37.9], [-7.89, -2.73, 37.9], [-3.14, 0.02, 37.9], [-7.89, 2.76, 37.9], [-0.65, 1.07, 37.76], [-0.54, 9.87, 37.76], [-8.22, 5.57, 37.76], [-9.47, 5.5, 37.76], [-0.66, 6.91, 37.58], [-5.59, 6.94, 37.58], [-3.16, 2.66, 37.58], [-2.74, 2.72, 36.4], [-0.93, 7.24, 36.4], [-5.75, 6.55, 36.4], [-2.59, 3.84, 35.84], [-1.96, 6.81, 35.85], [-4.86, 5.86, 35.84], [-6.8, 6.83, 35.79], [-2.47, 1.67, 35.79], [-0.16, 8.0, 35.79], [-2.59, -1.28, 35.55], [-7.04, 3.89, 35.55], [-9.3, -2.55, 35.56], [-6.86, 1.73, 35.54], [-7.52, -1.31, 35.54], [-4.55, -0.36, 35.54], [-6.75, 2.82, 34.94], [-8.52, -1.77, 34.95], [-3.66, -1.0, 34.95], [-8.75, -1.45, 33.76], [-3.82, -1.36, 33.76], [-6.37, 2.87, 33.76], [-9.47, -5.47, 33.18], [-8.81, 4.44, 33.19], [-8.89, -4.36, 33.19], [-1.23, -0.02, 33.19], [-6.31, 0.02, 33.5], [-1.52, 8.21, 33.54], [-6.3, 5.55, 33.54], [-1.61, 2.74, 33.54], [-3.67, 6.64, 33.14], [-3.86, 4.47, 33.14], [-1.89, 5.4, 33.14], [-3.14, 5.5, 33.13], [-3.89, 1.48, 33.42], [-8.79, 1.39, 33.42], [-6.25, -2.81, 33.42], [-6.26, -2.79, 32.15], [-3.91, 1.47, 32.15], [-8.77, 1.38, 32.15], [-6.26, -1.7, 31.55], [-4.86, 0.93, 31.56], [-7.83, 0.82, 31.56], [-0.2, 7.42, 31.53], [-6.28, 7.1, 31.53], [-2.96, 2.0, 31.53]], "largest_force_eV_per_A": 0.19}, "notes_on_the_results": {"warnings": ["The joined cell has rearranged, moving an atom of S in WS₂ by 1.8 Å, and another search could end elsewhere.", "Alone, the slab of WS₂ has rearranged, moving an atom of S by 1.8 Å, much as in the joined cell. Its bare levels are that slab's, and the work is measured against it."]}, "run_times": ["structure search with the learned potential PET-MAD and D3 (324 atoms): 2,191 s on 16 vCPUs (AMD EPYC).", "r²SCAN+rVV10 potentials and edges of a bulk crystal in our DFT code, 2 runs (6 to 36 atoms): 6 to 7 s each on 16 vCPUs (AMD EPYC).", "HSE06 band edges of a bulk crystal in our DFT code (6 atoms): 10 s on 16 vCPUs (AMD EPYC).", "HSE06 band edges of a bulk crystal in our DFT code (36 atoms): 16 s on 60 vCPUs (AMD EPYC).", "r²SCAN+rVV10 relaxation of a slab in our DFT code, 3 runs (144 to 324 atoms): 132 to 2,391 s each on 16 vCPUs (AMD EPYC, Intel Xeon).", "r²SCAN+rVV10 single point of a slab in our DFT code, 3 runs (144 to 324 atoms): 57 to 282 s each on 16 vCPUs (AMD EPYC)."]}